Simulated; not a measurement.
{"step": "IrH(CO)3* + H* → Ir(CO)3* + H2*", "face": "Ir(111)", "method": "r²SCAN+rVV10 single points in two plane-wave PAW programs, our DFT code and VASP 6.6.1 (at 600 eV, mostly on its GW or hard potentials, with real-space projectors and from a rough start in RPBE), on a saddle and the minima on its two sides, as rev-vdW-DF2 made them from a learned potential's path. They share the slab of 96 atoms, the k-mesh and the smearing. Both values are without spin, so that they can be compared. rev-vdW-DF2 found no moment at the saddle, though r²SCAN may have a lower, magnetic state. The minima needn't be the lowest states of the reactants and products, and a star marks what is adsorbed. This tests the programs, and says nothing of the functional's own error.", "bonded": {"before": "Ir to 3 Ir; C to 1 Ir; H to 1 Ir; H to 3 Ir", "top": "Ir to 3 Ir; C to 1 Ir", "after": "Ir to 3 Ir; C to 1 Ir"}, "top_above_the_minimum_before_it_eV": {"our DFT code": 1.086, "VASP": 1.089, "difference": "0.003 eV, 0.3% of their mean size"}, "top_above_the_minimum_after_it_eV": {"our DFT code": 0.078, "VASP": 0.078, "difference": "0.000 eV, of values near zero"}, "run_times": ["r²SCAN+rVV10 single point on a slab in our DFT code, with a search for lower electronic states, 3 runs (105 atoms): 611 to 874 s each on 16 vCPUs (Intel Xeon)."]}